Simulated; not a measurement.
{"material": "Pm-3n V₃Sn(110) on I-42d CuAlSe₂(101)", "family": "metals on semiconductors and insulators", "design": {"substrate": "CuAlSe2", "film": "V3Sn", "fit": 1}, "method": "One abrupt interface between two stoichiometric slabs in vacuum, at 0 K, with the film strained to the substrate. Indices are on the axes of each space group's standard setting. Each crystal was relaxed beforehand in r²SCAN+rVV10 in VASP. The learned potential PET-MAD ranked its faces and endings, and with D3 chose the arrangement, and but for magnetic metals and some other magnets set the film's thinning and inner displacements and each slab's far face, which DFT holds as they are. r²SCAN+rVV10 in our DFT code (PAW, 480 eV, dipole correction) relaxed up to 6 Å on each side of the interface, and the same atoms of each slab alone, for up to three pairs of endings. The values are those of the pair with the highest work of separation less the cost of its two cuts, which is the potential's less what the bare slabs gain in DFT. Band edges are those of the unstrained bulk crystals in HSE06, plus any spin–orbit shift from r²SCAN in VASP, lined up by the atoms' potentials in each slab's middle, and followed to the interface along any field there.", "check_against_measurements": {"summary": "The barriers were compared with published measurements on 249 pairs, whatever face was measured and with a pair's two barriers related by its measured gap, and were 0.45 eV off for electrons and 0.53 for holes (root mean square), with the largest misses on wide gaps. Their differences between two substrates under one metal beat predicting none, though for electrons only narrowly without the gaps of over 5 eV, but those between two metals on one substrate didn't: they were 0.44 eV off against 0.38, though 70% of those measured at 0.2 eV or more had the right sign. The works were compared with those of 62 pairs, mostly from liquid drops on ceramics or glass and then raised by 28% (the median by which the solid metals' calculated surface energies exceed their liquids' measured surface tensions), and were 0.76 J/m² too high on average, most of all on nitrides, SiC and diamond, and their differences were worse than predicting none (1.04 against 0.54 J/m²). The dipole is unchecked. Where two metals' barriers were calculated to differ by 0.65 eV or more, the measured difference was typically a third of that, so a ranking of metals is the calculation's, and may not hold in real contacts. The 25 electron barriers that were calculated at 0.6 eV or less, with 1.5 eV or more for holes, were 0.5 eV too low on average. About a fifth of the library was added after this comparison: most of its magnets, ordered alloys and semimetals, every crystal of over 24 atoms, and those with Pr, Nd or a noble gas. Eleven electron barriers with those metals, seven of them Cr's, were then 0.77 eV off, or 0.43 without Cr on BN, which was 2.2 eV too low. Three more were stopped unfinished.", "properties": {"electron barrier": {"bar": "missed, with an error in a change of substrate of 0.63 eV, against a bar of 0.40 and 1.31 for predicting no change", "least_change_taken_as_resolved": "0.65 eV"}, "hole barrier": {"bar": "missed, with an error in a change of substrate of 0.80 eV, against a bar of 0.40 and 1.71 for predicting no change", "least_change_taken_as_resolved": "0.8 eV"}}, "failed": {"a barrier's change between two metals on one substrate": "an error of 0.44 eV, against a bar of 0.40 and 0.38 for predicting no change", "work of separation": "an error in a change of 1.04 J/m², against a bar of 0.45 and 0.54 for predicting no change"}}, "known_limit": "Against measurements of liquid metals on crystals with a gap, this method's works of separation did worse than predicting no change. They are those of ideal, clean faces, and can be many times the measured ones, above all on diamond, SiC and nitrides. Our DFT code often warns that a k-mesh, which is shifted off Γ, lacks the crystal's symmetry. For 107 bulk crystals with that warning, the HSE06 gaps were within 0.1 eV of VASP's. Its effect on the slabs is untested.", "warnings": ["Nothing tests how far the two crystals would react in time, or whether this interface could be grown. Other faces, endings or oxygen contents can give very different values."], "caution": "Some of these results are doubtful; see the notes after them.", "substrate": {"formula": "CuAlSe2", "space_group": "I-42d", "lattice_lengths_A": [5.575, 5.575, 11.013], "face": "(101)", "cells_in_the_ending": 1, "outer_planes_before_relaxing": "Cu, Se at 0.6 Å, Cu at 1.2 Å, Se at 1.9 Å", "on_the_relaxed_bare_face": "each element's outermost atom lies at a depth of 0.0 Å for Se, 0.7 Å for Cu and 2.1 Å for Al", "hse06_gap_eV": 2.31, "r2scan_rvv10_gap_without_spin_orbit_coupling_eV": 1.52, "spin_orbit_coupling_included": true, "bare_ionisation_energy_eV": 5.85, "bare_electron_affinity_eV": 3.54}, "film": {"formula": "V3Sn", "space_group": "Pm-3n", "lattice_lengths_A": [4.928, 4.928, 4.928], "face": "(110)", "cells_in_the_ending": 1, "outer_planes_before_relaxing": "V₂, V₂ at 0.9 Å, V₂ at 1.7 Å, Sn₂ at 2.6 Å", "on_the_relaxed_bare_face": "each element's outermost atom lies at a depth of 0.0 Å for V and 2.5 Å for Sn", "note": "The lattice lengths are the unstrained crystal's, and the bare levels the strained film's.", "bare_work_function_eV": 4.01}, "fit": "3 cells of V₃Sn(110) on 3 of CuAlSe₂(101), with [1-10] along [11-1], in 103.2 Å² and 216 atoms; the film is strained by +3.1% and −2.8% in the plane and +0.6% along its normal", "values": {"electron_barrier_eV": 1.18, "hole_barrier_eV": 1.13, "work_of_separation_J_per_m2": 3.06, "shortest_distance_across_A": 2.4, "interface_dipole_eV": -0.71}, "standard_errors": {}, "definitions": {"electron_barrier_eV": "The substrate's conduction edge less the Fermi level.", "hole_barrier_eV": "The Fermi level less the substrate's valence edge.", "work_of_separation_J_per_m2": "The energy to part the interface into two relaxed slabs, with the film still strained.", "shortest_distance_across_A": "The shortest distance between an atom of the substrate and one of the film.", "interface_dipole_eV": "How far joining raises the film's levels against the substrate's, from where a common vacuum level puts them."}, "search": ["the learned potential PET-MAD, with D3's dispersion, relaxed 64 placings of 6 pairs of endings, and has a work of separation of 3.15 J/m² for this one", "CuAlSe₂ ends, before relaxing and in one cell of its face, in Cu, Se at 0.6 Å, Cu at 1.2 Å, Se at 1.9 Å", "V₃Sn ends, before relaxing and in one cell of its face, in V₂, V₂ at 0.9 Å, V₂ at 1.7 Å, Sn₂ at 2.6 Å"], "other_endings": ["in the same DFT with CuAlSe₂ ending in Se, Al at 0.6 Å, Se at 1.2 Å, Al at 1.9 Å, which ranks 0.17 J/m² behind: electron barrier 0.98 eV, hole barrier 1.32 eV, dipole −0.73 eV and work of separation 2.89 J/m², with a bare ionisation energy of 6.06 eV for CuAlSe₂ and V–Se nearest across (its joined cell's furthest atom, of Al, moved 2.09 Å; less sure, for a rearranged joined cell and the start of a reaction or of mixing)", "in the same DFT with V₃Sn ending in Sn, V₂ at 0.9 Å, V₂ at 1.7 Å, V₂ at 2.6 Å (the cut goes through a plane of Sn₂, and leaves it partly filled, with Sn), which ranks 1.43 J/m² behind: electron barrier 1.16 eV, hole barrier 1.15 eV, dipole −0.03 eV and work of separation 1.60 J/m², with a bare work function of 4.67 eV for V₃Sn and V–Cu nearest across (its joined cell's furthest atom, of Cu, moved 2.00 Å; less sure, for a rearranged joined cell and the start of a reaction or of mixing)"], "bonding": "shortest distance across 2.40 Å (V–Se, the film's atom first); contacts within 1.17 times their covalent radii and 0.7 Å of both atoms' shortest: V–Se 19.4 per nm² at 2.40–3.19 Å, V–Cu 29.1 per nm² at 2.45–2.90 Å, V–Al 4.8 per nm² at 2.61–3.06 Å", "structure": {"cell_A": [[-2.788, 6.172, 0.0], [-13.938, -6.172, 0.0], [0.0, 0.0, 51.2]], "symbols": "Se Al Se Al Se Cu Se Cu Se Al Se Al Se Cu Se Cu Se Al Se Al Se Cu Se Cu Se Al Se Al Se Cu Se Cu Se Al Se Al Se Cu Se Cu Se Al Se Al Se Cu Se Cu Se Al Se Al Se Cu Se Cu Se Al Se Al Se Cu Se Cu Se Al Se Al Se Cu Se Cu Se Al Se Al Se Cu Se Cu Se Al Se Al Se Cu Se Cu Se Al Se Al Se Cu Se Cu Se Al Se Al Se Cu Se Cu Se Al Se Al Se Cu Se Cu Se Al Se Al Se Cu Se Cu Sn Sn V V V V V V Sn Sn V V V V V V Sn Sn V V V V V V Sn Sn V V V V V V Sn Sn V V V V V V Sn Sn V V V V V V Sn Sn V V V V V V Sn Sn V V V V V V Sn Sn V V V V V V Sn Sn V V V V V V Sn Sn V V V V V V Sn Sn V V V V V V", "substrate_atoms": 120, "positions_from_the_learned_potential_A": [[-4.17, -0.84, 6.88], [-8.81, 0.84, 8.13], [-9.8, 2.93, 7.84], [-5.57, -1.52, 8.63], [-6.87, 0.42, 9.38], [-5.4, 2.3, 9.82], [-6.98, 4.07, 10.54], [-2.83, -0.21, 11.11], [-9.75, 1.68, 11.81], [-8.36, 3.53, 12.41], [-4.17, 5.39, 13.03], [-5.58, 1.07, 13.65], [-6.97, 2.93, 14.26], [-5.58, 4.79, 14.89], [-9.77, 0.47, 15.52], [-8.36, 2.33, 16.14], [-4.18, 4.2, 16.77], [-5.58, -0.12, 17.38], [-6.96, 1.73, 18.0], [-5.58, 3.59, 18.62], [-4.18, -0.73, 19.24], [-8.36, 1.14, 19.87], [-9.77, 2.99, 20.49], [-5.58, -1.32, 21.11], [-6.97, 0.54, 21.74], [-5.58, 2.39, 22.35], [-6.96, 4.25, 22.98], [-2.79, -0.06, 23.6], [-9.76, 1.79, 24.21], [-8.36, 3.65, 24.84], [-4.19, 5.51, 25.46], [-5.59, 1.18, 26.04], [-6.99, 2.96, 26.74], [-5.51, 4.72, 27.33], [-9.68, 0.76, 28.04], [-8.12, 2.61, 28.91], [-3.79, 4.07, 28.99], [-10.14, -0.3, 30.24], [-5.72, 1.1, 30.72], [-2.49, -1.09, 30.55], [-15.32, -0.84, 6.88], [-3.23, 0.84, 8.13], [-4.22, 2.93, 7.84], [-2.78, 4.65, 8.63], [-1.29, 0.42, 9.38], [-13.76, -3.87, 9.82], [-15.34, -2.1, 10.54], [-13.98, -0.21, 11.11], [-4.17, 1.68, 11.81], [-2.79, 3.53, 12.41], [-12.53, -0.78, 13.03], [-13.94, -5.1, 13.65], [-1.39, 2.93, 14.26], [-13.94, -1.38, 14.89], [-4.19, 0.47, 15.52], [-2.79, 2.33, 16.14], [-12.54, -1.98, 16.77], [-2.79, 6.05, 17.38], [-1.38, 1.73, 18.0], [-13.94, -2.58, 18.62], [-15.33, -0.73, 19.24], [-2.79, 1.14, 19.87], [-4.19, 2.99, 20.49], [-2.79, 4.85, 21.11], [-1.39, 0.54, 21.74], [-13.94, -3.78, 22.35], [-15.32, -1.92, 22.98], [-13.94, -0.06, 23.6], [-4.18, 1.79, 24.21], [-2.79, 3.65, 24.84], [-12.56, -0.66, 25.46], [-14.05, -4.9, 26.0], [-1.41, 3.13, 26.74], [-14.13, -1.04, 27.26], [-4.16, 0.37, 27.77], [-2.5, 1.87, 28.63], [-12.54, -1.27, 29.06], [-4.8, -1.04, 29.71], [-15.24, -3.17, 30.78], [-14.87, 0.68, 30.53], [-9.74, -0.84, 6.88], [-14.38, 0.84, 8.13], [-12.59, -3.24, 7.84], [-11.14, -1.52, 8.63], [-12.44, 0.42, 9.38], [-10.98, 2.3, 9.82], [-9.77, -2.1, 10.54], [-8.4, -0.21, 11.11], [-12.54, -4.49, 11.81], [-11.15, -2.64, 12.41], [-6.96, -0.78, 13.03], [-11.15, 1.07, 13.65], [-9.76, -3.25, 14.26], [-8.36, -1.38, 14.89], [-15.34, 0.47, 15.52], [-11.15, -3.84, 16.14], [-6.97, -1.98, 16.77], [-11.15, -0.12, 17.38], [-12.53, 1.73, 18.0], [-8.36, -2.58, 18.62], [-9.76, -0.73, 19.24], [-13.94, 1.14, 19.87], [-12.56, -3.18, 20.49], [-11.15, -1.32, 21.11], [-12.54, 0.54, 21.74], [-11.15, 2.39, 22.35], [-9.75, -1.92, 22.98], [-8.36, -0.06, 23.6], [-12.54, -4.38, 24.21], [-11.15, -2.52, 24.84], [-6.98, -0.66, 25.46], [-11.12, 1.17, 26.11], [-9.68, -3.03, 26.61], [-8.42, -1.1, 27.31], [-12.67, -5.29, 28.03], [-11.35, -3.26, 28.28], [-7.11, -1.74, 29.25], [-0.61, 0.8, 29.86], [-9.94, -3.52, 30.15], [-10.07, 2.42, 30.7], [-6.05, 0.86, 44.32], [-9.74, 2.83, 44.32], [-8.05, -0.9, 43.4], [-4.95, -1.59, 43.4], [-7.9, 1.84, 42.47], [-10.22, 0.81, 42.45], [-7.32, -2.52, 41.72], [-5.69, 0.03, 41.72], [-7.44, 3.91, 40.77], [-8.36, -0.22, 40.78], [-9.44, 2.14, 39.95], [-6.36, 1.54, 39.95], [-6.51, -1.24, 39.07], [-8.83, -2.27, 39.06], [-8.68, 0.51, 38.18], [-7.11, 3.17, 38.18], [-6.04, 0.82, 37.31], [-9.76, 2.87, 37.31], [-8.03, -0.95, 36.46], [-4.97, -1.54, 36.49], [-7.9, 1.85, 35.56], [-10.21, 0.82, 35.54], [-7.28, -2.61, 34.67], [-5.69, 0.09, 34.74], [-7.43, 3.96, 33.87], [-8.31, -0.27, 33.84], [-9.26, 2.09, 32.98], [-6.4, 1.62, 33.04], [-6.46, -1.23, 31.95], [-8.96, -2.11, 31.97], [-8.16, 0.76, 31.3], [-7.12, 3.16, 31.29], [-10.7, -1.2, 44.32], [-14.38, 0.77, 44.32], [-12.7, -2.96, 43.4], [-9.6, -3.64, 43.4], [-12.54, -0.21, 42.47], [-14.87, -1.24, 42.45], [-11.97, -4.58, 41.72], [-10.34, -2.02, 41.72], [-12.09, 1.85, 40.77], [-13.01, -2.28, 40.78], [-14.08, 0.08, 39.95], [-11.01, -0.51, 39.95], [-11.15, -3.3, 39.07], [-13.48, -4.32, 39.06], [-13.33, -1.55, 38.18], [-11.76, 1.12, 38.18], [-10.69, -1.24, 37.31], [-14.4, 0.81, 37.31], [-12.68, -3.02, 36.53], [-9.6, -3.63, 36.39], [-12.53, -0.15, 35.61], [-14.9, -1.22, 35.63], [-11.89, -4.62, 34.69], [-10.33, -2.01, 34.67], [-12.02, 1.8, 33.7], [-13.03, -2.25, 33.98], [-14.11, 0.01, 32.9], [-10.96, -0.63, 32.83], [-11.28, -3.33, 32.22], [-13.52, -4.3, 32.27], [-13.3, -1.72, 31.37], [-12.3, 0.5, 31.21], [-1.41, 2.91, 44.32], [-5.09, 4.88, 44.32], [-3.4, 1.16, 43.4], [-0.31, 0.47, 43.4], [-3.25, 3.9, 42.47], [-5.58, 2.87, 42.45], [-2.67, -0.46, 41.72], [-1.05, 2.09, 41.72], [-2.79, 5.96, 40.77], [-3.72, 1.84, 40.78], [-4.79, 4.2, 39.95], [-1.72, 3.6, 39.95], [-1.86, 0.82, 39.07], [-4.18, -0.21, 39.06], [-4.04, 2.57, 38.18], [-2.46, 5.23, 38.18], [-1.39, 2.87, 37.31], [-5.11, 4.93, 37.31], [-3.4, 1.11, 36.5], [-0.32, 0.51, 36.51], [-3.25, 3.91, 35.62], [-5.59, 2.88, 35.6], [-2.66, -0.48, 34.72], [-1.09, 2.11, 34.74], [-2.8, 5.97, 33.89], [-3.73, 1.86, 33.9], [-4.74, 4.18, 32.92], [-1.77, 3.65, 33.11], [-1.88, 0.86, 32.16], [-4.14, -0.19, 32.19], [-3.88, 2.74, 31.27], [-2.72, 5.05, 31.3]], "relaxed_positions_A": [[-4.17, -0.84, 6.88], [-8.81, 0.84, 8.13], [-9.8, 2.93, 7.84], [-5.57, -1.52, 8.63], [-6.87, 0.42, 9.38], [-5.4, 2.3, 9.82], [-6.98, 4.07, 10.54], [-2.83, -0.21, 11.11], [-9.75, 1.68, 11.81], [-8.36, 3.53, 12.41], [-4.17, 5.39, 13.03], [-5.58, 1.07, 13.65], [-6.97, 2.93, 14.26], [-5.58, 4.79, 14.89], [-9.77, 0.47, 15.52], [-8.36, 2.33, 16.14], [-4.18, 4.2, 16.77], [-5.58, -0.12, 17.38], [-6.96, 1.73, 18.0], [-5.58, 3.59, 18.62], [-4.18, -0.73, 19.24], [-8.36, 1.14, 19.87], [-9.77, 2.99, 20.49], [-5.58, -1.32, 21.11], [-6.97, 0.54, 21.74], [-5.58, 2.39, 22.35], [-6.96, 4.25, 22.98], [-2.79, -0.06, 23.6], [-9.76, 1.79, 24.21], [-8.36, 3.65, 24.84], [-4.19, 5.51, 25.46], [-5.59, 1.19, 26.03], [-6.97, 2.96, 26.73], [-5.46, 4.7, 27.35], [-9.72, 0.75, 28.16], [-8.16, 2.6, 28.83], [-3.86, 3.98, 29.07], [-10.55, -1.21, 30.66], [-6.01, 1.06, 30.73], [-2.65, -1.39, 30.64], [-15.32, -0.84, 6.88], [-3.23, 0.84, 8.13], [-4.22, 2.93, 7.84], [-2.78, 4.65, 8.63], [-1.29, 0.42, 9.38], [-13.76, -3.87, 9.82], [-15.34, -2.1, 10.54], [-13.98, -0.21, 11.11], [-4.17, 1.68, 11.81], [-2.79, 3.53, 12.41], [-12.53, -0.78, 13.03], [-13.94, -5.1, 13.65], [-1.39, 2.93, 14.26], [-13.94, -1.38, 14.89], [-4.19, 0.47, 15.52], [-2.79, 2.33, 16.14], [-12.54, -1.98, 16.77], [-2.79, 6.05, 17.38], [-1.38, 1.73, 18.0], [-13.94, -2.58, 18.62], [-15.33, -0.73, 19.24], [-2.79, 1.14, 19.87], [-4.19, 2.99, 20.49], [-2.79, 4.85, 21.11], [-1.39, 0.54, 21.74], [-13.94, -3.78, 22.35], [-15.32, -1.92, 22.98], [-13.94, -0.06, 23.6], [-4.18, 1.79, 24.21], [-2.79, 3.65, 24.84], [-12.56, -0.66, 25.46], [-14.13, -4.79, 25.98], [-1.54, 3.13, 26.84], [-14.21, -1.14, 27.17], [-4.12, 0.36, 27.77], [-3.04, 0.83, 29.81], [-12.56, -1.32, 28.98], [-4.87, -1.11, 29.65], [-15.26, -3.2, 30.76], [-14.77, 0.57, 30.64], [-9.74, -0.84, 6.88], [-14.38, 0.84, 8.13], [-12.59, -3.24, 7.84], [-11.14, -1.52, 8.63], [-12.44, 0.42, 9.38], [-10.98, 2.3, 9.82], [-9.77, -2.1, 10.54], [-8.4, -0.21, 11.11], [-12.54, -4.49, 11.81], [-11.15, -2.64, 12.41], [-6.96, -0.78, 13.03], [-11.15, 1.07, 13.65], [-9.76, -3.25, 14.26], [-8.36, -1.38, 14.89], [-15.34, 0.47, 15.52], [-11.15, -3.84, 16.14], [-6.97, -1.98, 16.77], [-11.15, -0.12, 17.38], [-12.53, 1.73, 18.0], [-8.36, -2.58, 18.62], [-9.76, -0.73, 19.24], [-13.94, 1.14, 19.87], [-12.56, -3.18, 20.49], [-11.15, -1.32, 21.11], [-12.54, 0.54, 21.74], [-11.15, 2.39, 22.35], [-9.75, -1.92, 22.98], [-8.36, -0.06, 23.6], [-12.54, -4.38, 24.21], [-11.15, -2.52, 24.84], [-6.98, -0.66, 25.46], [-11.1, 1.16, 26.15], [-9.72, -3.07, 26.63], [-8.51, -1.08, 27.26], [-12.72, -5.35, 28.0], [-11.43, -3.34, 28.26], [-7.14, -1.7, 29.15], [-0.42, 0.79, 29.89], [-9.96, -3.53, 30.14], [-10.05, 2.6, 30.58], [-6.11, 0.81, 44.38], [-9.79, 2.78, 44.38], [-8.1, -0.94, 43.47], [-5.01, -1.63, 43.47], [-7.95, 1.8, 42.54], [-10.28, 0.77, 42.52], [-7.37, -2.56, 41.78], [-5.75, -0.01, 41.79], [-7.49, 3.86, 40.84], [-8.42, -0.26, 40.84], [-9.49, 2.1, 40.02], [-6.42, 1.5, 40.01], [-6.56, -1.28, 39.13], [-8.88, -2.31, 39.12], [-8.74, 0.47, 38.24], [-7.17, 3.13, 38.24], [-6.09, 0.77, 37.37], [-9.81, 2.83, 37.38], [-8.1, -0.97, 36.49], [-5.01, -1.58, 36.54], [-7.96, 1.78, 35.62], [-10.25, 0.76, 35.64], [-7.43, -2.63, 34.71], [-5.78, 0.08, 34.76], [-7.57, 3.9, 33.91], [-8.4, -0.24, 33.83], [-9.45, 2.06, 32.9], [-6.44, 1.6, 33.08], [-6.56, -1.19, 31.98], [-8.86, -2.37, 32.24], [-8.55, 0.62, 31.13], [-7.43, 3.05, 31.34], [-10.75, -1.24, 44.38], [-14.44, 0.73, 44.38], [-12.75, -3.0, 43.47], [-9.65, -3.69, 43.47], [-12.6, -0.26, 42.54], [-14.93, -1.28, 42.52], [-12.02, -4.62, 41.78], [-10.39, -2.07, 41.79], [-12.14, 1.81, 40.84], [-13.06, -2.32, 40.84], [-14.14, 0.04, 40.02], [-11.07, -0.56, 40.01], [-11.21, -3.34, 39.13], [-13.53, -4.37, 39.12], [-13.39, -1.59, 38.24], [-11.81, 1.07, 38.24], [-10.74, -1.28, 37.37], [-14.46, 0.77, 37.38], [-12.74, -3.05, 36.58], [-9.65, -3.66, 36.52], [-12.6, -0.26, 35.68], [-14.95, -1.27, 35.67], [-12.01, -4.7, 34.72], [-10.37, -2.04, 34.72], [-12.13, 1.72, 33.89], [-13.1, -2.32, 34.01], [-14.12, -0.04, 32.97], [-11.11, -0.65, 33.01], [-11.31, -3.4, 32.27], [-13.56, -4.34, 32.3], [-13.24, -1.73, 31.36], [-12.09, 0.67, 31.34], [-1.46, 2.87, 44.38], [-5.15, 4.84, 44.38], [-3.46, 1.11, 43.47], [-0.36, 0.43, 43.47], [-3.31, 3.86, 42.54], [-5.63, 2.83, 42.52], [-2.73, -0.5, 41.78], [-1.1, 2.05, 41.79], [-2.85, 5.92, 40.84], [-3.77, 1.8, 40.84], [-4.85, 4.16, 40.02], [-1.77, 3.56, 40.01], [-1.92, 0.78, 39.13], [-4.24, -0.25, 39.12], [-4.09, 2.53, 38.24], [-2.52, 5.19, 38.24], [-1.45, 2.83, 37.37], [-5.17, 4.89, 37.38], [-3.46, 1.07, 36.52], [-0.37, 0.46, 36.56], [-3.31, 3.83, 35.66], [-5.67, 2.84, 35.63], [-2.75, -0.55, 34.74], [-1.15, 2.05, 34.76], [-2.87, 5.89, 33.92], [-3.79, 1.81, 33.91], [-4.87, 4.13, 33.0], [-1.82, 3.58, 33.09], [-1.92, 0.77, 32.16], [-4.29, -0.23, 32.17], [-4.05, 2.72, 31.31], [-2.78, 4.99, 31.29]], "largest_force_eV_per_A": 0.079}, "notes_on_the_results": {"warnings": ["The joined cell has rearranged, moving an atom of Cu in CuAlSe₂ by 3.2 Å, and another search could end elsewhere.", "The crystals have begun to react or mix, and the values include that. These atoms have lost at least half of their shortest bonds to their own crystal, and are bonded to the other: 1 Se of CuAlSe₂ (from Cu to V), 1 Cu of CuAlSe₂ (from Se to V) and 1 Al of CuAlSe₂ (from Se to V)."]}, "run_times": ["structure search with the learned potential PET-MAD and D3 (216 atoms): 679 s on 16 vCPUs (AMD EPYC).", "r²SCAN+rVV10 potentials and edges of a bulk crystal in our DFT code (8 atoms): 7 s on 16 vCPUs (AMD EPYC).", "HSE06 band edges of a bulk crystal in our DFT code (8 atoms): 10 s on 16 vCPUs (AMD EPYC).", "r²SCAN+rVV10 relaxation of a slab in our DFT code, 8 runs (96 to 216 atoms): 328 to 4,129 s each on 16 vCPUs (AMD EPYC).", "r²SCAN+rVV10 single point of a slab in our DFT code, 3 runs (216 atoms): 391 to 447 s each on 60 vCPUs (AMD EPYC, Intel Xeon).", "r²SCAN+rVV10 single point of a slab in our DFT code, 4 runs (96 to 120 atoms): 139 to 223 s each on 16 vCPUs (AMD EPYC).", "r²SCAN+rVV10 relaxation of a slab in our DFT code (216 atoms): 810 s on 60 vCPUs (AMD EPYC)."]}